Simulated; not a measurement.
{"material": "P2/c GdTaO₄(001) on P3₁21 AlPO₄(10-10)", "family": "junctions of semiconductors and insulators", "design": {"substrate": "AlPO4", "film": "GdTaO4", "fit": 1}, "method": "One abrupt interface between two stoichiometric slabs in vacuum, at 0 K, with the film strained to the substrate. Indices are on the axes of each space group's standard setting. Each crystal was relaxed beforehand in r²SCAN+rVV10 in VASP. The learned potential PET-MAD ranked its faces and endings, and with D3 chose the arrangement, and but for magnetic metals and some other magnets set the film's thinning and inner displacements and each slab's far face, which DFT holds as they are. r²SCAN+rVV10 in our DFT code (PAW, 480 eV, dipole correction) relaxed up to 6 Å on each side of the interface, and the same atoms of each slab alone, for up to three pairs of endings. The values are those of the pair with the highest work of separation less the cost of its two cuts, which is the potential's less what the bare slabs gain in DFT. Band edges are those of the unstrained bulk crystals in HSE06, plus any spin–orbit shift from r²SCAN in VASP, lined up by the atoms' potentials in each slab's middle, and followed to the interface along any field there.", "check_against_measurements": {"summary": "The valence offsets were compared with published measurements on 103 pairs, whatever face was measured, and the conduction offsets on 40, many of them derived from measured gaps. They were 0.91 and 0.93 eV off (root mean square). Half of the valence offsets were within 0.38 eV, but 19 missed by over 1 eV, and the worst by 3.9 eV. Sorted afterwards, those with a face that is said to be made neutral by a partly filled plane, or with a warning of a field, did no better than predicting no change, and those with a gap of over 6 eV were about 1.2 eV off. The work and the dipole are unchecked. About a fifth of the library was added after this comparison: most of its magnets, ordered alloys and semimetals, every crystal of over 24 atoms, and those with Pr, Nd or a noble gas.", "properties": {"valence offset": {"bar": "missed, with a mean error in a change of 0.92 eV, against a bar of 0.35 and 1.76 for predicting no change", "least_change_taken_as_resolved": "0.95 eV"}, "conduction offset": {"bar": "missed, with a mean error in a change of 0.70 eV, against a bar of 0.35 and 1.42 for predicting no change", "least_change_taken_as_resolved": "0.95 eV"}}}, "known_limit": "Where our DFT code holds a lanthanide's 4f shell in the core, it uses pslibrary's PAW files with an added f projector. That projector was set by agreement with VASP, so a repeat in VASP isn't wholly independent.", "warnings": ["The 4f electrons of Gd are held in the core, as for a trivalent atom, by pslibrary's PAW files with an added f projector that was set by agreement with VASP.", "Nothing tests how far the two crystals would react in time, or whether this interface could be grown. Other faces, endings or oxygen contents can give very different values."], "caution": "Some of these results are doubtful; see the notes after them.", "substrate": {"formula": "AlPO4", "space_group": "P3_121", "lattice_lengths_A": [4.892, 4.892, 10.883], "face": "(10-10)", "cells_in_the_ending": 1, "outer_planes_before_relaxing": "O, PO at 1.2 Å, AlO at 1.8 Å, O₂ at 2.4 Å", "on_the_relaxed_bare_face": "each element's outermost atom lies at a depth of 0.0 Å for O, 0.9 Å for P and 1.4 Å for Al", "hse06_gap_eV": 7.84, "r2scan_rvv10_gap_without_spin_orbit_coupling_eV": 6.56, "spin_orbit_coupling_included": false, "bare_ionisation_energy_eV": 10.09, "bare_electron_affinity_eV": 2.25}, "film": {"formula": "GdTaO4", "space_group": "P2/c", "lattice_lengths_A": [5.141, 5.462, 5.326], "face": "(001)", "cells_in_the_ending": 1, "outer_planes_before_relaxing": "O, O at 0.5 Å, GdTa at 1.3 Å, O at 2.1 Å (the cut goes through a plane of O₂, and leaves it partly filled, with O)", "on_the_relaxed_bare_face": "each element's outermost atom lies at a depth of 0.0 Å for O, 1.0 Å for Gd and 1.1 Å for Ta", "note": "The lattice lengths are the unstrained crystal's, and the bare levels the strained film's.", "hse06_gap_eV": 5.6, "r2scan_rvv10_gap_without_spin_orbit_coupling_eV": 4.54, "spin_orbit_coupling_included": true, "bare_ionisation_energy_eV": 8.4, "bare_electron_affinity_eV": 2.8}, "fit": "2 cells of GdTaO₄(001) on 1 of AlPO₄(10-10), with [100] along [1-210], in 53.2 Å² and 174 atoms; the film is strained by −0.4% and −4.8% in the plane and +2.2% along its normal", "values": {"valence_offset_eV": 4.12, "conduction_offset_eV": 1.88, "work_of_separation_J_per_m2": 0.97, "shortest_distance_across_A": 1.71, "interface_dipole_eV": 2.43, "alignment": "staggered (type II), with the lower conduction edge in AlPO₄ and the higher valence edge in GdTaO₄"}, "standard_errors": {}, "definitions": {"valence_offset_eV": "The film's valence edge less the substrate's.", "conduction_offset_eV": "The film's conduction edge less the substrate's.", "work_of_separation_J_per_m2": "The energy to part the interface into two relaxed slabs, with the film still strained.", "shortest_distance_across_A": "The shortest distance between an atom of the substrate and one of the film.", "interface_dipole_eV": "How far joining raises the film's levels against the substrate's, from where a common vacuum level puts them."}, "search": ["the learned potential PET-MAD, with D3's dispersion, relaxed 32 placings, and has a work of separation of 1.11 J/m² for this one", "AlPO₄ ends, before relaxing and in one cell of its face, in O, PO at 1.2 Å, AlO at 1.8 Å, O₂ at 2.4 Å", "GdTaO₄ ends, before relaxing and in one cell of its face, in O, O at 0.5 Å, GdTa at 1.3 Å, O at 2.1 Å (the cut goes through a plane of O₂, and leaves it partly filled, with O)", "the potential has no spin, and was given Y in place of Gd"], "other_endings": [], "bonding": "shortest distance across 1.71 Å (O–Al, the film's atom first); contacts within 1.17 times their covalent radii and 0.7 Å of both atoms' shortest: O–Al 1.9 per nm² at 1.71 Å, Gd–O 3.8 per nm² at 2.30–2.33 Å, Ta–O 1.9 per nm² at 2.36 Å", "structure": {"cell_A": [[4.892, 0.0, 0.0], [0.0, 10.883, 0.0], [0.0, 0.0, 56.0]], "symbols": "O O P Al O O O O Al P O O O O O O P Al Al P O O O O O O Al P O O O O O O P Al Al P O O O O O O Al P O O O O O O P Al Al P O O O O O O Al P O O O O O O P Al Al P O O O O O O Al P O O O O Al P O O O O Gd Ta O O O O Gd Ta O O O O Gd Ta O O O O Gd Ta O O O O Gd Ta O O O O Gd Ta O O O O Gd Ta O O O O Gd Ta O O O O Gd Ta O O O O Gd Ta O O O O Gd Ta O O O O Gd Ta O O O O Gd Ta O O O O Gd Ta O O", "substrate_atoms": 90, "positions_from_the_learned_potential_A": [[4.5, 2.46, 6.84], [2.45, 1.32, 7.87], [3.93, 1.81, 8.0], [1.43, 0.25, 8.68], [4.66, 0.5, 8.51], [3.94, 2.71, 9.31], [3.71, 8.45, 9.21], [1.91, 10.12, 9.94], [3.44, 2.73, 10.9], [2.85, 8.9, 10.3], [1.88, 7.85, 10.88], [1.77, 2.13, 11.07], [3.64, 9.49, 11.54], [3.63, 4.21, 11.72], [4.44, 1.39, 12.02], [4.46, 6.53, 12.13], [1.08, 1.71, 12.37], [1.15, 7.26, 12.3], [3.46, 10.72, 12.68], [3.58, 5.42, 12.67], [1.81, 0.49, 12.93], [2.15, 5.9, 12.86], [1.1, 2.86, 13.36], [1.08, 8.54, 13.52], [4.1, 4.93, 14.03], [4.2, 10.21, 14.17], [0.19, 3.63, 14.65], [0.19, 9.07, 14.65], [4.2, 7.92, 15.13], [4.1, 2.33, 15.27], [1.08, 9.58, 15.77], [1.15, 4.3, 15.92], [2.15, 1.3, 16.39], [1.99, 6.59, 16.4], [3.57, 1.81, 16.6], [3.57, 7.26, 16.6], [1.13, 0.0, 16.93], [1.13, 5.44, 16.93], [4.43, 0.67, 17.13], [4.6, 5.95, 17.14], [3.6, 2.96, 17.61], [3.53, 8.56, 17.76], [1.66, 4.93, 18.27], [1.75, 10.21, 18.4], [2.63, 3.63, 18.88], [2.64, 9.07, 18.88], [1.75, 7.92, 19.37], [1.66, 2.33, 19.5], [3.53, 9.58, 20.01], [3.6, 4.3, 20.16], [4.6, 1.3, 20.63], [4.43, 6.59, 20.64], [1.13, 1.81, 20.84], [1.13, 7.26, 20.84], [3.57, 0.0, 21.17], [3.57, 5.44, 21.17], [1.99, 0.67, 21.36], [2.15, 5.95, 21.38], [1.15, 2.96, 21.85], [1.08, 8.56, 22.0], [4.1, 4.93, 22.5], [4.2, 10.21, 22.64], [0.19, 3.63, 23.12], [0.19, 9.07, 23.12], [4.2, 7.92, 23.6], [4.1, 2.33, 23.74], [1.05, 9.59, 24.29], [1.1, 4.3, 24.43], [2.17, 1.4, 24.89], [1.73, 6.69, 24.7], [3.6, 1.86, 25.1], [3.37, 7.29, 24.98], [1.19, 0.05, 25.43], [1.04, 5.5, 25.35], [4.48, 0.74, 25.65], [4.38, 5.81, 25.67], [3.65, 3.05, 26.08], [3.29, 8.42, 26.23], [1.74, 5.16, 26.65], [2.08, 10.49, 26.86], [3.38, 4.54, 26.89], [2.79, 9.26, 27.43], [1.77, 8.47, 28.22], [4.03, 9.56, 28.25], [3.66, 4.54, 28.55], [4.59, 6.75, 28.61], [0.23, 8.36, 29.03], [3.8, 5.77, 29.51], [2.51, 6.41, 29.94], [4.62, 5.3, 30.73], [1.39, 10.2, 49.16], [4.34, 7.74, 49.05], [2.95, 0.71, 48.1], [0.5, 8.94, 48.14], [1.79, 7.83, 47.34], [4.12, 9.89, 47.04], [1.64, 10.46, 46.51], [4.13, 1.61, 46.31], [2.79, 8.74, 45.44], [0.35, 0.41, 45.41], [1.46, 1.64, 44.58], [3.94, 10.48, 44.22], [1.39, 9.88, 43.94], [3.85, 7.88, 43.58], [2.53, 0.74, 42.75], [0.08, 9.09, 42.75], [1.21, 7.88, 41.92], [3.68, 9.82, 41.47], [1.09, 10.51, 41.32], [3.56, 1.56, 40.88], [2.24, 8.7, 40.04], [4.68, 0.35, 40.04], [0.91, 1.56, 39.21], [3.38, 10.5, 38.77], [0.8, 9.81, 38.61], [3.26, 7.88, 38.17], [1.94, 0.74, 37.34], [4.39, 9.09, 37.34], [0.62, 7.88, 36.51], [3.07, 9.84, 36.14], [0.5, 10.48, 35.89], [3.05, 1.6, 35.61], [1.66, 8.7, 34.61], [4.12, 0.42, 34.67], [0.47, 1.57, 33.92], [2.81, 10.38, 33.57], [0.28, 9.98, 33.07], [2.66, 7.85, 32.63], [1.5, 0.87, 32.06], [3.76, 9.2, 31.98], [0.1, 8.43, 30.75], [2.81, 10.34, 30.92], [1.39, 4.75, 49.16], [4.34, 2.3, 49.05], [2.95, 6.15, 48.1], [0.5, 3.5, 48.14], [1.79, 2.39, 47.34], [4.12, 4.45, 47.04], [1.64, 5.02, 46.51], [4.13, 7.06, 46.31], [2.79, 3.3, 45.44], [0.35, 5.86, 45.41], [1.46, 7.08, 44.58], [3.94, 5.04, 44.22], [1.39, 4.44, 43.94], [3.85, 2.44, 43.58], [2.53, 6.18, 42.75], [0.08, 3.65, 42.75], [1.21, 2.44, 41.92], [3.68, 4.37, 41.47], [1.09, 5.06, 41.32], [3.56, 7.0, 40.88], [2.24, 3.26, 40.04], [4.68, 5.79, 40.04], [0.91, 7.0, 39.21], [3.38, 5.06, 38.77], [0.8, 4.37, 38.61], [3.26, 2.44, 38.17], [1.94, 6.18, 37.34], [4.39, 3.65, 37.34], [0.62, 2.44, 36.51], [3.09, 4.43, 36.14], [0.53, 5.08, 35.92], [3.0, 7.03, 35.44], [1.72, 3.3, 34.7], [4.17, 5.82, 34.63], [0.33, 7.04, 33.68], [2.84, 5.01, 33.51], [0.29, 4.36, 33.25], [2.92, 2.23, 33.06], [1.55, 5.95, 31.93], [3.9, 3.46, 31.98], [4.86, 2.16, 31.11], [2.39, 3.97, 31.08]], "relaxed_positions_A": [[4.5, 2.46, 6.84], [2.45, 1.32, 7.87], [3.93, 1.81, 8.0], [1.43, 0.25, 8.68], [4.66, 0.5, 8.51], [3.94, 2.71, 9.31], [3.71, 8.45, 9.21], [1.91, 10.12, 9.94], [3.44, 2.73, 10.9], [2.85, 8.9, 10.3], [1.88, 7.85, 10.88], [1.77, 2.13, 11.07], [3.64, 9.49, 11.54], [3.63, 4.21, 11.72], [4.44, 1.39, 12.02], [4.46, 6.53, 12.13], [1.08, 1.71, 12.37], [1.15, 7.26, 12.3], [3.46, 10.72, 12.68], [3.58, 5.42, 12.67], [1.81, 0.49, 12.93], [2.15, 5.9, 12.86], [1.1, 2.86, 13.36], [1.08, 8.54, 13.52], [4.1, 4.93, 14.03], [4.2, 10.21, 14.17], [0.19, 3.63, 14.65], [0.19, 9.07, 14.65], [4.2, 7.92, 15.13], [4.1, 2.33, 15.27], [1.08, 9.58, 15.77], [1.15, 4.3, 15.92], [2.15, 1.3, 16.39], [1.99, 6.59, 16.4], [3.57, 1.81, 16.6], [3.57, 7.26, 16.6], [1.13, 0.0, 16.93], [1.13, 5.44, 16.93], [4.43, 0.67, 17.13], [4.6, 5.95, 17.14], [3.6, 2.96, 17.61], [3.53, 8.56, 17.76], [1.66, 4.93, 18.27], [1.75, 10.21, 18.4], [2.63, 3.63, 18.88], [2.64, 9.07, 18.88], [1.75, 7.92, 19.37], [1.66, 2.33, 19.5], [3.53, 9.58, 20.01], [3.6, 4.3, 20.16], [4.6, 1.3, 20.63], [4.43, 6.59, 20.64], [1.13, 1.81, 20.84], [1.13, 7.26, 20.84], [3.57, 0.0, 21.17], [3.57, 5.44, 21.17], [1.99, 0.67, 21.36], [2.15, 5.95, 21.38], [1.15, 2.96, 21.85], [1.08, 8.56, 22.0], [4.1, 4.93, 22.5], [4.2, 10.21, 22.64], [0.19, 3.63, 23.12], [0.19, 9.07, 23.12], [4.2, 7.92, 23.6], [4.1, 2.33, 23.74], [1.06, 9.6, 24.27], [1.12, 4.31, 24.39], [2.17, 1.37, 24.87], [1.75, 6.69, 24.69], [3.6, 1.85, 25.1], [3.4, 7.29, 25.01], [1.2, 0.04, 25.46], [1.05, 5.5, 25.34], [4.49, 0.73, 25.63], [4.4, 5.81, 25.64], [3.64, 3.04, 26.06], [3.31, 8.45, 26.22], [1.75, 5.14, 26.63], [2.11, 10.5, 26.87], [3.37, 4.51, 26.92], [2.79, 9.24, 27.45], [1.74, 8.45, 28.17], [4.03, 9.53, 28.27], [3.68, 4.5, 28.55], [4.56, 6.73, 28.57], [0.23, 8.31, 29.06], [3.78, 5.76, 29.5], [2.47, 6.39, 29.87], [4.6, 5.32, 30.72], [1.41, 10.2, 49.23], [4.37, 7.75, 49.12], [2.97, 0.71, 48.16], [0.53, 8.95, 48.2], [1.82, 7.84, 47.4], [4.15, 9.9, 47.1], [1.67, 10.47, 46.57], [4.15, 1.62, 46.38], [2.81, 8.75, 45.5], [0.38, 0.42, 45.48], [1.49, 1.64, 44.64], [3.97, 10.49, 44.28], [1.41, 9.89, 44.01], [3.88, 7.88, 43.64], [2.56, 0.74, 42.81], [0.11, 9.1, 42.81], [1.24, 7.89, 41.98], [3.7, 9.82, 41.54], [1.12, 10.51, 41.38], [3.59, 1.56, 40.94], [2.26, 8.7, 40.11], [4.71, 0.35, 40.11], [0.94, 1.56, 39.27], [3.41, 10.51, 38.83], [0.82, 9.82, 38.68], [3.29, 7.88, 38.23], [1.97, 0.74, 37.4], [4.41, 9.1, 37.4], [0.65, 7.89, 36.57], [3.11, 9.84, 36.17], [0.55, 10.48, 35.91], [3.09, 1.6, 35.62], [1.67, 8.7, 34.66], [4.15, 0.41, 34.71], [0.48, 1.57, 33.92], [2.86, 10.38, 33.56], [0.33, 9.98, 33.07], [2.69, 7.85, 32.63], [1.51, 0.88, 32.03], [3.79, 9.2, 32.01], [0.13, 8.38, 30.77], [2.86, 10.31, 30.9], [1.41, 4.76, 49.23], [4.37, 2.31, 49.12], [2.97, 6.15, 48.16], [0.53, 3.51, 48.2], [1.82, 2.4, 47.4], [4.15, 4.46, 47.1], [1.67, 5.02, 46.57], [4.15, 7.06, 46.38], [2.81, 3.31, 45.5], [0.38, 5.86, 45.48], [1.49, 7.08, 44.64], [3.97, 5.05, 44.28], [1.41, 4.45, 44.01], [3.88, 2.44, 43.64], [2.56, 6.19, 42.81], [0.11, 3.65, 42.81], [1.24, 2.45, 41.98], [3.7, 4.38, 41.54], [1.12, 5.07, 41.38], [3.59, 7.01, 40.94], [2.26, 3.26, 40.11], [4.71, 5.79, 40.11], [0.94, 7.0, 39.27], [3.41, 5.07, 38.83], [0.82, 4.38, 38.68], [3.29, 2.44, 38.23], [1.97, 6.19, 37.4], [4.41, 3.65, 37.4], [0.65, 2.45, 36.57], [3.14, 4.44, 36.18], [0.57, 5.08, 35.93], [3.04, 7.03, 35.47], [1.73, 3.3, 34.74], [4.18, 5.81, 34.66], [0.32, 7.05, 33.7], [2.85, 5.01, 33.52], [0.29, 4.37, 33.24], [2.94, 2.22, 33.07], [1.53, 5.97, 31.96], [3.9, 3.46, 32.0], [4.84, 2.18, 31.07], [2.39, 3.97, 31.09]], "largest_force_eV_per_A": 0.05}, "notes_on_the_results": {"warnings": ["In the slab of GdTaO₄, the elements' potentials have shifted from the bulk's by amounts that differ by 0.29 eV, and their mean places its edges.", "GdTaO₄'s bare levels, and so the dipole, are those of its partly filled plane, and may be far from a real surface's. So may the line-up, where the crystals hardly bond.", "The joined cell has rearranged, moving an atom of Al in AlPO₄ by 1.4 Å, and another search could end elsewhere.", "The crystals have begun to react or mix, and the values include that. These atoms have lost at least half of their shortest bonds to their own crystal, and are bonded to the other: 1 O of AlPO₄ (from Al to Gd).", "Alone, the slab of AlPO₄ has rearranged, moving an atom of O by 1.8 Å. Its bare levels are that slab's, and the work is measured against it."]}, "run_times": ["structure search with the learned potential PET-MAD and D3 (174 atoms): 1,017 s on 16 vCPUs (AMD EPYC).", "r²SCAN+rVV10 potentials and edges of a bulk crystal in our DFT code (18 atoms): 5 s on 16 vCPUs (AMD EPYC).", "HSE06 band edges of a bulk crystal in our DFT code (18 atoms): 13 s on 16 vCPUs (AMD EPYC).", "r²SCAN+rVV10 potentials and edges of a bulk crystal in our DFT code (12 atoms): 5 s on 16 vCPUs (AMD EPYC).", "HSE06 band edges of a bulk crystal in our DFT code (12 atoms): 31 s on 16 vCPUs (AMD EPYC).", "r²SCAN+rVV10 relaxation of a slab in our DFT code, 2 runs (84 to 174 atoms): 230 to 3,929 s each on 16 vCPUs (Intel Xeon).", "r²SCAN+rVV10 single point of a slab in our DFT code, 2 runs (84 to 174 atoms): 104 to 393 s each on 16 vCPUs (AMD EPYC, Intel Xeon).", "r²SCAN+rVV10 relaxation of a slab in our DFT code (90 atoms): 87 s on 16 vCPUs (Intel Xeon).", "r²SCAN+rVV10 single point of a slab in our DFT code (90 atoms): 43 s on 16 vCPUs (Intel Xeon)."]}